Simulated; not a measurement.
{"material": "Fm-3m ZrO₂(111) on P4/ncc Sr₃SiO₅(101)", "family": "junctions of semiconductors and insulators", "design": {"substrate": "Sr3SiO5", "film": "ZrO2 Fm-3m", "fit": 1}, "method": "One abrupt interface between two stoichiometric slabs in vacuum, at 0 K, with the film strained to the substrate. Indices are on the axes of each space group's standard setting. Each crystal was relaxed beforehand in r²SCAN+rVV10 in VASP. The learned potential PET-MAD ranked its faces and endings, and with D3 chose the arrangement, and but for magnetic metals and some other magnets set the film's thinning and inner displacements and each slab's far face, which DFT holds as they are. r²SCAN+rVV10 in our DFT code (PAW, 480 eV, dipole correction) relaxed up to 6 Å on each side of the interface, and the same atoms of each slab alone, for up to three pairs of endings. The values are those of the pair with the highest work of separation less the cost of its two cuts, which is the potential's less what the bare slabs gain in DFT. Band edges are those of the unstrained bulk crystals in HSE06, plus any spin–orbit shift from r²SCAN in VASP, lined up by the atoms' potentials in each slab's middle, and followed to the interface along any field there.", "check_against_measurements": {"summary": "The valence offsets were compared with published measurements on 103 pairs, whatever face was measured, and the conduction offsets on 40, many of them derived from measured gaps. They were 0.91 and 0.93 eV off (root mean square). Half of the valence offsets were within 0.38 eV, but 19 missed by over 1 eV, and the worst by 3.9 eV. Sorted afterwards, those with a face that is said to be made neutral by a partly filled plane, or with a warning of a field, did no better than predicting no change, and those with a gap of over 6 eV were about 1.2 eV off. The work and the dipole are unchecked. About a fifth of the library was added after this comparison: most of its magnets, ordered alloys and semimetals, every crystal of over 24 atoms, and those with Pr, Nd or a noble gas.", "properties": {"valence offset": {"bar": "missed, with a mean error in a change of 0.92 eV, against a bar of 0.35 and 1.76 for predicting no change", "least_change_taken_as_resolved": "0.95 eV"}, "conduction offset": {"bar": "missed, with a mean error in a change of 0.70 eV, against a bar of 0.35 and 1.42 for predicting no change", "least_change_taken_as_resolved": "0.95 eV"}}}, "known_limit": "Our DFT code often warns that a k-mesh, which is shifted off Γ, lacks the crystal's symmetry. For 107 bulk crystals with that warning, the HSE06 gaps were within 0.1 eV of VASP's. Its effect on the slabs is untested.", "warnings": ["Only those faces of Sr₃SiO₅ that have small cells were tried, so it may have one of lower energy.", "Nothing tests how far the two crystals would react in time, or whether this interface could be grown. Other faces, endings or oxygen contents can give very different values."], "caution": "Some of these results are doubtful; see the notes after them.", "substrate": {"formula": "Sr3SiO5", "space_group": "P4/ncc", "lattice_lengths_A": [6.902, 6.902, 10.787], "face": "(101)", "cells_in_the_ending": 1, "outer_planes_before_relaxing": "O₃, Sr₂O at 1.1 Å, Sr₂Si₂O₂ at 1.4 Å, Sr₂O at 1.8 Å (the cut goes through a plane of O₄, and leaves it partly filled, with O₃)", "on_the_relaxed_bare_face": "each element's outermost atom lies at a depth of 0.0 Å for O, 0.5 Å for Sr and 1.0 Å for Si", "hse06_gap_eV": 5.61, "r2scan_rvv10_gap_without_spin_orbit_coupling_eV": 4.64, "spin_orbit_coupling_included": true, "bare_ionisation_energy_eV": 5.81, "bare_electron_affinity_eV": 0.19}, "film": {"formula": "ZrO2", "space_group": "Fm-3m", "lattice_lengths_A": [5.081, 5.081, 5.081], "face": "(111)", "cells_in_the_ending": 1, "outer_planes_before_relaxing": "O, Zr at 0.7 Å, O at 1.5 Å, O at 2.9 Å", "on_the_relaxed_bare_face": "each element's outermost atom lies at a depth of 0.0 Å for O and 1.0 Å for Zr", "note": "The lattice lengths are the unstrained crystal's, and the bare levels the strained film's.", "hse06_gap_eV": 5.0, "r2scan_rvv10_gap_without_spin_orbit_coupling_eV": 3.89, "spin_orbit_coupling_included": true, "bare_ionisation_energy_eV": 7.99, "bare_electron_affinity_eV": 2.99}, "fit": "8 cells of ZrO₂(111) on 1 of Sr₃SiO₅(101), with [10-1] along [010], in 88.4 Å² and 294 atoms; the film is strained by +2.9% and −3.9% in the plane and +0.9% along its normal", "values": {"valence_offset_eV": -0.42, "conduction_offset_eV": -1.04, "work_of_separation_J_per_m2": 1.67, "shortest_distance_across_A": 1.95, "interface_dipole_eV": 1.76, "alignment": "staggered (type II), with the lower conduction edge in ZrO₂ and the higher valence edge in Sr₃SiO₅"}, "standard_errors": {"work_of_separation_J_per_m2": 0.01, "valence_offset_eV": 0.06, "conduction_offset_eV": 0.06, "interface_dipole_eV": 0.08, "shortest_distance_across_A": 0.01}, "definitions": {"valence_offset_eV": "The film's valence edge less the substrate's.", "conduction_offset_eV": "The film's conduction edge less the substrate's.", "work_of_separation_J_per_m2": "The energy to part the interface into two relaxed slabs, with the film still strained.", "shortest_distance_across_A": "The shortest distance between an atom of the substrate and one of the film.", "interface_dipole_eV": "How far joining raises the film's levels against the substrate's, from where a common vacuum level puts them.", "standard_errors": "Rough allowances for tied endings, a field in a slab, charge in r²SCAN's bands or a semimetal's gap on the k-mesh. They aren't statistical, and leave out the method's own error."}, "search": ["the learned potential PET-MAD, with D3's dispersion, relaxed 32 placings of 2 pairs of endings, and has a work of separation of 1.74 J/m² for this one", "Sr₃SiO₅ ends, before relaxing and in one cell of its face, in O₃, Sr₂O at 1.1 Å, Sr₂Si₂O₂ at 1.4 Å, Sr₂O at 1.8 Å (the cut goes through a plane of O₄, and leaves it partly filled, with O₃)", "ZrO₂ ends, before relaxing and in one cell of its face, in O, Zr at 0.7 Å, O at 1.5 Å, O at 2.9 Å"], "other_endings": ["in the same DFT with Sr₃SiO₅ ending in O₂, O at 0.5 Å, Sr₂O at 1.2 Å, Sr₂Si₂O₂ at 1.6 Å (the cut goes through a plane of O₄, and leaves it partly filled, with O₂), which ranks 0.06 J/m² behind: valence offset −0.54 eV, conduction offset −1.15 eV, dipole +1.60 eV and work of separation 1.69 J/m², with a bare ionisation energy of 5.85 eV for Sr₃SiO₅ and Zr–O nearest across (its joined cell's furthest atom, of O, moved 1.27 Å; less sure, for a rearranged joined cell)", "another pair of endings ties with the first, in this ranking or in the potential's alone, so its values could have come first"], "bonding": "shortest distance across 1.95 Å (Zr–O, the film's atom first); contacts within 1.17 times their covalent radii and 0.7 Å of both atoms' shortest: Zr–O 3.4 per nm² at 1.95–2.18 Å, O–Sr 6.8 per nm² at 2.41–2.52 Å", "structure": {"cell_A": [[6.902, 0.0, 0.0], [0.0, 12.807, 0.0], [0.0, 0.0, 53.76]], "symbols": "O O O Sr Sr O O Sr Si Si Sr O O Sr Sr O O O O O O Sr Sr O O Sr Si Si Sr O O Sr Sr O O O O O O Sr Sr O O Sr Si Si Sr O O Sr Sr O O O O O O Sr Sr O O Sr Si Si Sr O O Sr Sr O O O O O O Sr Sr O O Sr Si Si Sr O O Sr Sr O O O O O O Sr Sr O O Sr Si Si Sr O O Sr Sr O O O O O O Sr Sr O O Sr Si Si Sr O O Sr Sr O O O O Zr O O Zr O O Zr O O Zr O O Zr O O Zr O O Zr O O Zr O O Zr O O Zr O O Zr O O Zr O O Zr O O Zr O O Zr O O Zr O O Zr O O Zr O O Zr O O Zr O O Zr O O Zr O O Zr O O Zr O O Zr O O Zr O O Zr O O Zr O O Zr O O Zr O O Zr O O Zr O O Zr O O Zr O O Zr O O Zr O O Zr O O Zr O O Zr O O Zr O O Zr O O Zr O O Zr O O Zr O O Zr O O Zr O O Zr O O Zr O O Zr O O Zr O O Zr O O Zr O O Zr O O Zr O O Zr O O Zr O", "substrate_atoms": 126, "positions_from_the_learned_potential_A": [[4.91, 7.38, 6.77], [0.04, 10.2, 6.69], [1.44, 1.94, 6.88], [1.24, 4.51, 7.42], [4.88, 10.96, 7.17], [6.03, 0.42, 7.47], [2.39, 6.67, 7.43], [3.73, 1.69, 7.89], [0.07, 1.72, 7.75], [3.61, 7.8, 7.65], [0.26, 8.15, 7.54], [6.03, 3.08, 7.68], [3.04, 9.32, 7.66], [1.33, 11.63, 7.85], [4.84, 5.22, 8.15], [4.12, 7.47, 9.19], [3.43, 12.4, 8.86], [0.6, 1.48, 9.3], [2.82, 3.83, 9.1], [0.01, 5.54, 9.21], [5.65, 10.28, 9.49], [2.15, 6.47, 10.22], [5.64, 12.79, 10.21], [0.73, 8.53, 10.16], [4.46, 2.22, 10.43], [3.37, 9.83, 10.37], [3.46, 3.5, 10.59], [6.84, 9.91, 10.54], [6.85, 3.43, 10.69], [0.98, 11.16, 10.5], [4.25, 4.86, 10.99], [2.14, 0.49, 10.95], [5.6, 7.0, 10.99], [2.38, 3.06, 11.73], [3.45, 7.87, 11.89], [6.18, 9.65, 12.03], [4.18, 12.03, 12.05], [0.0, 1.0, 12.19], [1.08, 5.81, 12.35], [1.28, 8.33, 13.12], [4.73, 1.92, 13.12], [6.18, 3.95, 13.12], [2.38, 10.54, 13.42], [3.45, 5.43, 13.45], [0.0, 5.37, 13.5], [3.45, 11.77, 13.5], [0.0, 11.71, 13.54], [5.83, 6.59, 13.57], [2.73, 0.38, 13.87], [1.28, 2.4, 13.87], [4.73, 8.81, 13.87], [4.53, 11.32, 14.64], [3.45, 3.33, 14.8], [0.72, 5.11, 14.94], [2.73, 7.48, 14.96], [0.0, 9.26, 15.1], [5.83, 1.27, 15.26], [2.17, 10.19, 16.03], [5.62, 3.78, 16.03], [0.72, 12.21, 16.03], [4.53, 6.0, 16.33], [3.45, 0.89, 16.36], [3.45, 7.23, 16.4], [0.0, 0.82, 16.4], [0.0, 7.16, 16.44], [1.08, 2.05, 16.48], [4.18, 8.64, 16.77], [2.17, 4.26, 16.78], [5.62, 10.67, 16.78], [2.38, 6.78, 17.55], [3.45, 11.6, 17.7], [6.18, 0.56, 17.84], [4.18, 2.94, 17.87], [0.0, 4.72, 18.01], [1.08, 9.53, 18.16], [1.28, 12.05, 18.93], [4.73, 5.64, 18.93], [6.18, 7.67, 18.94], [2.38, 1.45, 19.24], [3.45, 9.15, 19.27], [0.0, 9.09, 19.31], [3.45, 2.68, 19.31], [0.0, 2.62, 19.35], [5.83, 10.31, 19.38], [2.73, 4.1, 19.68], [1.28, 6.12, 19.68], [4.73, 12.53, 19.68], [4.53, 2.24, 20.46], [3.45, 7.05, 20.61], [0.72, 8.83, 20.75], [2.73, 11.2, 20.77], [6.9, 0.2, 20.84], [5.79, 4.95, 21.2], [2.14, 1.08, 21.86], [5.63, 7.52, 21.83], [0.79, 3.16, 21.77], [4.45, 9.67, 22.21], [3.38, 4.6, 22.18], [3.44, 10.95, 22.22], [0.04, 4.52, 22.27], [6.84, 10.99, 22.33], [1.07, 5.8, 22.34], [4.29, 12.32, 22.54], [2.22, 8.05, 22.55], [5.64, 1.58, 22.58], [2.32, 10.66, 23.37], [3.4, 2.36, 23.66], [6.4, 4.17, 23.79], [4.16, 6.61, 23.46], [6.86, 8.45, 23.81], [0.7, 0.56, 23.72], [1.43, 2.85, 24.99], [4.82, 9.23, 24.95], [6.35, 11.43, 24.99], [2.79, 4.98, 24.97], [3.53, 12.65, 25.09], [0.01, 0.14, 25.16], [3.55, 6.42, 24.96], [0.32, 6.34, 25.0], [5.7, 1.22, 25.39], [2.5, 7.65, 25.14], [1.23, 9.74, 25.43], [4.71, 3.44, 25.36], [4.87, 6.63, 25.93], [3.29, 10.53, 26.3], [1.26, 0.5, 26.18], [3.25, 1.34, 47.07], [3.24, 3.71, 46.22], [4.97, 2.49, 45.48], [3.24, 3.66, 44.06], [4.97, 2.58, 43.31], [3.24, 1.52, 42.56], [4.97, 2.68, 41.1], [3.24, 1.6, 40.35], [3.24, 3.71, 39.61], [3.24, 1.61, 38.14], [3.24, 3.73, 37.4], [4.97, 2.65, 36.65], [3.24, 3.75, 35.18], [4.97, 2.67, 34.44], [3.24, 1.58, 33.69], [4.95, 2.6, 32.24], [3.29, 1.63, 31.41], [3.39, 3.9, 30.7], [3.07, 1.88, 29.3], [3.22, 4.03, 28.62], [4.96, 3.05, 27.75], [1.52, 10.95, 47.07], [1.52, 0.51, 46.22], [3.25, 12.09, 45.48], [1.52, 0.46, 44.06], [3.25, 12.19, 43.31], [1.52, 11.13, 42.56], [3.24, 12.28, 41.1], [1.52, 11.2, 40.35], [1.52, 0.51, 39.61], [1.52, 11.22, 38.14], [1.52, 0.53, 37.4], [3.24, 12.25, 36.65], [1.52, 0.55, 35.18], [3.24, 12.27, 34.44], [1.52, 11.18, 33.69], [3.35, 12.4, 32.15], [1.55, 11.29, 31.54], [1.45, 0.46, 30.69], [1.79, 11.38, 28.85], [1.61, 0.55, 28.34], [3.52, 0.27, 27.44], [6.7, 1.34, 47.07], [6.7, 3.71, 46.22], [1.52, 2.49, 45.48], [6.7, 3.66, 44.06], [1.52, 2.58, 43.31], [6.69, 1.52, 42.56], [1.52, 2.68, 41.1], [6.69, 1.6, 40.35], [6.69, 3.71, 39.61], [6.69, 1.61, 38.14], [6.69, 3.73, 37.4], [1.52, 2.65, 36.65], [6.69, 3.75, 35.18], [1.52, 2.67, 34.44], [6.69, 1.58, 33.69], [1.57, 2.72, 32.14], [6.71, 1.62, 31.48], [6.59, 3.73, 30.75], [0.07, 1.92, 29.01], [6.81, 3.97, 28.64], [1.63, 3.4, 27.43], [4.97, 10.95, 47.07], [4.97, 0.51, 46.22], [6.7, 12.09, 45.48], [4.97, 0.46, 44.06], [6.7, 12.19, 43.31], [4.97, 11.13, 42.56], [6.69, 12.28, 41.1], [4.97, 11.2, 40.35], [4.97, 0.51, 39.61], [4.97, 11.22, 38.14], [4.97, 0.53, 37.4], [6.69, 12.25, 36.65], [4.97, 0.55, 35.18], [6.69, 12.27, 34.44], [4.97, 11.18, 33.69], [6.6, 12.34, 32.23], [4.96, 11.21, 31.42], [5.06, 0.68, 30.48], [4.82, 11.03, 29.29], [5.06, 0.96, 28.44], [6.53, 12.36, 27.98], [3.25, 7.75, 47.07], [3.24, 10.11, 46.22], [4.97, 8.89, 45.48], [3.24, 10.07, 44.06], [4.97, 8.99, 43.31], [3.24, 7.93, 42.56], [4.97, 9.08, 41.1], [3.24, 8.0, 40.35], [3.24, 10.12, 39.61], [3.24, 8.02, 38.14], [3.24, 10.14, 37.4], [4.97, 9.05, 36.65], [3.24, 10.15, 35.18], [4.97, 9.07, 34.44], [3.24, 7.98, 33.69], [5.09, 9.27, 32.17], [3.26, 8.17, 31.54], [3.12, 10.15, 30.86], [3.53, 8.17, 28.99], [3.33, 10.1, 28.21], [5.44, 9.17, 27.34], [1.52, 4.55, 47.07], [1.52, 6.91, 46.22], [3.25, 5.69, 45.48], [1.52, 6.87, 44.06], [3.25, 5.78, 43.31], [1.52, 4.73, 42.56], [3.24, 5.88, 41.1], [1.52, 4.8, 40.35], [1.52, 6.92, 39.61], [1.52, 4.81, 38.14], [1.52, 6.93, 37.4], [3.24, 5.85, 36.65], [1.52, 6.95, 35.18], [3.24, 5.87, 34.44], [1.52, 4.78, 33.69], [3.13, 5.88, 32.28], [1.56, 4.76, 31.57], [1.67, 7.28, 30.62], [1.46, 5.02, 29.49], [1.57, 7.12, 28.59], [3.15, 5.95, 27.79], [6.7, 7.75, 47.07], [6.7, 10.11, 46.22], [1.52, 8.89, 45.48], [6.7, 10.07, 44.06], [1.52, 8.99, 43.31], [6.69, 7.93, 42.56], [1.52, 9.08, 41.1], [6.69, 8.0, 40.35], [6.69, 10.12, 39.61], [6.69, 8.02, 38.14], [6.69, 10.14, 37.4], [1.52, 9.05, 36.65], [6.69, 10.15, 35.18], [1.52, 9.07, 34.44], [6.69, 7.98, 33.69], [1.43, 9.14, 32.33], [6.72, 8.03, 31.45], [6.87, 10.29, 30.59], [6.52, 7.91, 29.35], [6.69, 10.33, 28.56], [1.38, 9.05, 27.78], [4.97, 4.55, 47.07], [4.97, 6.91, 46.22], [6.7, 5.69, 45.48], [4.97, 6.87, 44.06], [6.7, 5.78, 43.31], [4.97, 4.73, 42.56], [6.69, 5.88, 41.1], [4.97, 4.8, 40.35], [4.97, 6.92, 39.61], [4.97, 4.81, 38.14], [4.97, 6.93, 37.4], [6.69, 5.85, 36.65], [4.97, 6.95, 35.18], [6.69, 5.87, 34.44], [4.97, 4.78, 33.69], [6.85, 5.95, 32.15], [4.98, 5.02, 31.48], [4.9, 7.02, 31.12], [5.14, 5.21, 29.23], [5.06, 7.02, 28.06], [0.08, 6.05, 27.48]], "relaxed_positions_A": [[4.91, 7.38, 6.77], [0.04, 10.2, 6.69], [1.44, 1.94, 6.88], [1.24, 4.51, 7.42], [4.88, 10.96, 7.17], [6.03, 0.42, 7.47], [2.39, 6.67, 7.43], [3.73, 1.69, 7.89], [0.07, 1.72, 7.75], [3.61, 7.8, 7.65], [0.26, 8.15, 7.54], [6.03, 3.08, 7.68], [3.04, 9.32, 7.66], [1.33, 11.63, 7.85], [4.84, 5.22, 8.15], [4.12, 7.47, 9.19], [3.43, 12.4, 8.86], [0.6, 1.48, 9.3], [2.82, 3.83, 9.1], [0.01, 5.54, 9.21], [5.65, 10.28, 9.49], [2.15, 6.47, 10.22], [5.64, 12.79, 10.21], [0.73, 8.53, 10.16], [4.46, 2.22, 10.43], [3.37, 9.83, 10.37], [3.46, 3.5, 10.59], [6.84, 9.91, 10.54], [6.85, 3.43, 10.69], [0.98, 11.16, 10.5], [4.25, 4.86, 10.99], [2.14, 0.49, 10.95], [5.6, 7.0, 10.99], [2.38, 3.06, 11.73], [3.45, 7.87, 11.89], [6.18, 9.65, 12.03], [4.18, 12.03, 12.05], [0.0, 1.0, 12.19], [1.08, 5.81, 12.35], [1.28, 8.33, 13.12], [4.73, 1.92, 13.12], [6.18, 3.95, 13.12], [2.38, 10.54, 13.42], [3.45, 5.43, 13.45], [0.0, 5.37, 13.5], [3.45, 11.77, 13.5], [0.0, 11.71, 13.54], [5.83, 6.59, 13.57], [2.73, 0.38, 13.87], [1.28, 2.4, 13.87], [4.73, 8.81, 13.87], [4.53, 11.32, 14.64], [3.45, 3.33, 14.8], [0.72, 5.11, 14.94], [2.73, 7.48, 14.96], [0.0, 9.26, 15.1], [5.83, 1.27, 15.26], [2.17, 10.19, 16.03], [5.62, 3.78, 16.03], [0.72, 12.21, 16.03], [4.53, 6.0, 16.33], [3.45, 0.89, 16.36], [3.45, 7.23, 16.4], [0.0, 0.82, 16.4], [0.0, 7.16, 16.44], [1.08, 2.05, 16.48], [4.18, 8.64, 16.77], [2.17, 4.26, 16.78], [5.62, 10.67, 16.78], [2.38, 6.78, 17.55], [3.45, 11.6, 17.7], [6.18, 0.56, 17.84], [4.18, 2.94, 17.87], [0.0, 4.72, 18.01], [1.08, 9.53, 18.16], [1.28, 12.05, 18.93], [4.73, 5.64, 18.93], [6.18, 7.67, 18.94], [2.38, 1.45, 19.24], [3.45, 9.15, 19.27], [0.0, 9.09, 19.31], [3.45, 2.68, 19.31], [0.0, 2.62, 19.35], [5.83, 10.31, 19.38], [2.73, 4.1, 19.68], [1.28, 6.12, 19.68], [4.73, 12.53, 19.68], [4.53, 2.24, 20.46], [3.45, 7.05, 20.61], [0.72, 8.83, 20.75], [2.73, 11.2, 20.77], [6.9, 0.2, 20.85], [5.79, 4.94, 21.21], [2.14, 1.07, 21.85], [5.63, 7.52, 21.82], [0.8, 3.16, 21.79], [4.44, 9.66, 22.21], [3.38, 4.6, 22.17], [3.44, 10.95, 22.22], [0.05, 4.52, 22.28], [6.83, 10.98, 22.32], [1.06, 5.8, 22.36], [4.3, 12.31, 22.54], [2.22, 8.05, 22.54], [5.64, 1.58, 22.57], [2.32, 10.68, 23.37], [3.41, 2.34, 23.68], [6.4, 4.17, 23.8], [4.17, 6.61, 23.46], [6.86, 8.46, 23.8], [0.68, 0.58, 23.74], [1.42, 2.85, 24.98], [4.81, 9.23, 24.93], [6.34, 11.43, 25.01], [2.79, 4.98, 24.96], [3.54, 12.64, 25.09], [0.0, 0.14, 25.18], [3.54, 6.42, 24.96], [0.32, 6.35, 24.99], [5.7, 1.21, 25.45], [2.5, 7.65, 25.14], [1.23, 9.75, 25.42], [4.71, 3.45, 25.36], [4.86, 6.63, 25.94], [3.29, 10.52, 26.29], [1.27, 0.48, 26.19], [3.25, 1.33, 47.08], [3.25, 3.7, 46.23], [4.98, 2.48, 45.48], [3.25, 3.65, 44.06], [4.98, 2.57, 43.31], [3.25, 1.51, 42.57], [4.97, 2.67, 41.11], [3.25, 1.58, 40.36], [3.25, 3.7, 39.61], [3.25, 1.6, 38.15], [3.25, 3.72, 37.4], [4.97, 2.63, 36.65], [3.25, 3.73, 35.19], [4.97, 2.65, 34.44], [3.25, 1.57, 33.69], [4.95, 2.59, 32.24], [3.29, 1.63, 31.4], [3.39, 3.89, 30.7], [3.08, 1.88, 29.29], [3.21, 4.03, 28.62], [4.96, 3.06, 27.74], [1.53, 10.94, 47.08], [1.52, 0.49, 46.23], [3.25, 12.08, 45.48], [1.52, 0.45, 44.06], [3.25, 12.17, 43.31], [1.52, 11.12, 42.57], [3.25, 12.27, 41.11], [1.52, 11.19, 40.36], [1.52, 0.5, 39.61], [1.52, 11.2, 38.15], [1.52, 0.52, 37.4], [3.25, 12.24, 36.65], [1.52, 0.53, 35.19], [3.25, 12.26, 34.44], [1.52, 11.17, 33.69], [3.35, 12.4, 32.16], [1.56, 11.29, 31.54], [1.46, 0.46, 30.69], [1.79, 11.36, 28.88], [1.61, 0.53, 28.34], [3.52, 0.21, 27.47], [6.7, 1.33, 47.08], [6.7, 3.7, 46.23], [1.52, 2.48, 45.48], [6.7, 3.65, 44.06], [1.52, 2.57, 43.31], [6.7, 1.51, 42.57], [1.52, 2.67, 41.11], [6.7, 1.58, 40.36], [6.7, 3.7, 39.61], [6.7, 1.6, 38.15], [6.7, 3.72, 37.4], [1.52, 2.63, 36.65], [6.7, 3.73, 35.19], [1.52, 2.65, 34.44], [6.7, 1.57, 33.69], [1.57, 2.71, 32.14], [6.71, 1.62, 31.46], [6.6, 3.73, 30.76], [0.07, 1.92, 29.03], [6.8, 3.98, 28.64], [1.62, 3.41, 27.43], [4.98, 10.94, 47.08], [4.97, 0.49, 46.23], [6.7, 12.08, 45.48], [4.97, 0.45, 44.06], [6.7, 12.17, 43.31], [4.97, 11.12, 42.57], [6.7, 12.27, 41.11], [4.97, 11.19, 40.36], [4.97, 0.5, 39.61], [4.97, 11.2, 38.15], [4.97, 0.52, 37.4], [6.7, 12.24, 36.65], [4.97, 0.53, 35.19], [6.7, 12.26, 34.44], [4.97, 11.17, 33.69], [6.61, 12.34, 32.24], [4.97, 11.21, 31.41], [5.06, 0.66, 30.47], [4.83, 11.0, 29.3], [5.06, 0.97, 28.42], [6.53, 12.36, 28.01], [3.25, 7.73, 47.08], [3.25, 10.1, 46.23], [4.98, 8.88, 45.48], [3.25, 10.05, 44.06], [4.98, 8.97, 43.31], [3.25, 7.91, 42.57], [4.97, 9.07, 41.11], [3.25, 7.99, 40.36], [3.25, 10.1, 39.61], [3.25, 8.0, 38.15], [3.25, 10.12, 37.4], [4.97, 9.04, 36.65], [3.25, 10.14, 35.19], [4.97, 9.05, 34.44], [3.25, 7.97, 33.69], [5.09, 9.26, 32.18], [3.27, 8.17, 31.54], [3.13, 10.15, 30.88], [3.53, 8.17, 29.01], [3.34, 10.1, 28.2], [5.43, 9.15, 27.34], [1.53, 4.53, 47.08], [1.52, 6.9, 46.23], [3.25, 5.68, 45.48], [1.52, 6.85, 44.06], [3.25, 5.77, 43.31], [1.52, 4.71, 42.57], [3.25, 5.87, 41.11], [1.52, 4.79, 40.36], [1.52, 6.9, 39.61], [1.52, 4.8, 38.15], [1.52, 6.92, 37.4], [3.25, 5.84, 36.65], [1.52, 6.94, 35.19], [3.25, 5.85, 34.44], [1.52, 4.77, 33.69], [3.14, 5.88, 32.29], [1.57, 4.76, 31.57], [1.67, 7.26, 30.63], [1.47, 5.02, 29.49], [1.57, 7.12, 28.59], [3.15, 5.95, 27.79], [6.7, 7.73, 47.08], [6.7, 10.1, 46.23], [1.52, 8.88, 45.48], [6.7, 10.05, 44.06], [1.52, 8.97, 43.31], [6.7, 7.91, 42.57], [1.52, 9.07, 41.11], [6.7, 7.99, 40.36], [6.7, 10.1, 39.61], [6.7, 8.0, 38.15], [6.7, 10.12, 37.4], [1.52, 9.04, 36.65], [6.7, 10.14, 35.19], [1.52, 9.05, 34.44], [6.7, 7.97, 33.69], [1.44, 9.14, 32.34], [6.73, 8.04, 31.45], [6.88, 10.28, 30.61], [6.52, 7.93, 29.35], [6.69, 10.3, 28.57], [1.39, 9.05, 27.77], [4.98, 4.53, 47.08], [4.97, 6.9, 46.23], [6.7, 5.68, 45.48], [4.97, 6.85, 44.06], [6.7, 5.77, 43.31], [4.97, 4.71, 42.57], [6.7, 5.87, 41.11], [4.97, 4.79, 40.36], [4.97, 6.9, 39.61], [4.97, 4.8, 38.15], [4.97, 6.92, 37.4], [6.7, 5.84, 36.65], [4.97, 6.94, 35.19], [6.7, 5.85, 34.44], [4.97, 4.77, 33.69], [6.85, 5.95, 32.16], [4.99, 5.02, 31.48], [4.9, 7.02, 31.11], [5.14, 5.21, 29.24], [5.06, 7.03, 28.06], [0.08, 6.05, 27.48]], "largest_force_eV_per_A": 0.038}, "notes_on_the_results": {"warnings": ["Sr₃SiO₅'s bare levels, and so the dipole, are those of its partly filled plane, and may be far from a real surface's. So may the line-up, where the crystals hardly bond.", "Alone, the slab of Sr₃SiO₅ has rearranged, moving an atom of O by 1.3 Å, much as in the joined cell. Its bare levels are that slab's, and the work is measured against it."]}, "run_times": ["structure search with the learned potential PET-MAD and D3 (294 atoms): 1,309 s on 16 vCPUs (AMD EPYC).", "r²SCAN+rVV10 potentials and edges of a bulk crystal in our DFT code, 2 runs (3 to 36 atoms): 3 to 10 s each on 16 vCPUs (AMD EPYC).", "HSE06 band edges of a bulk crystal in our DFT code (36 atoms): 8 s on 60 vCPUs (AMD EPYC).", "HSE06 band edges of a bulk crystal in our DFT code (3 atoms): 7 s on 16 vCPUs (Intel Xeon).", "r²SCAN+rVV10 relaxation of a slab in our DFT code, 5 runs (126 to 294 atoms): 103 to 1,114 s each on 16 vCPUs (AMD EPYC, Intel Xeon).", "r²SCAN+rVV10 single point of a slab in our DFT code, 5 runs (126 to 294 atoms): 93 to 569 s each on 16 vCPUs (AMD EPYC)."]}